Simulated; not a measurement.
{"formula": "SrV2O6", "space_group": "C222", "property": "band gap", "method": {"name": "HSE06, without phonons or spin–orbit coupling, but for the values that name the coupling", "program": "dft"}, "notes": ["Coordinates of k are in the reciprocal axes of the conventional cell."], "values": {"band_gap_eV": 4.37, "gap_type": "indirect", "valence_top_at": "Γ", "conduction_bottom_at": "zone-boundary point k = (0, 1, 0.5)", "least_direct_gap_eV": 4.45, "least_direct_gap_at": "zone-boundary point k = (0, 1, 0.5)", "band_gap_with_spin_orbit_eV": 4.37}, "structure": {"cell": {"a": 8.253, "b": 12.369, "c": 7.64}, "sites": [["Sr", "2a", 0, 0, 0], ["Sr", "4h", 0, 0.1708, 0.5], ["V", "4k", 0.25, 0.25, 0.9222], ["V", "8l", 0.184, 0.4298, 0.2598], ["O", "4j", 0, 0.5, 0.239], ["O", "8l", 0.0865, 0.2373, 0.8015], ["O", "8l", 0.1604, 0.0105, 0.7002], ["O", "8l", 0.1786, 0.3425, 0.4202], ["O", "8l", 0.2435, 0.3702, 0.0547]], "relaxed_in": "r²SCAN", "starting_structure": "a guess, made by putting other elements into another crystal's structure, and relaxing or resizing it with learned potentials"}, "ground_state": {"method": "r²SCAN", "program": "dft", "energy_above_hull_meV_per_atom": 0, "band_gap_eV": 3.19, "magnetic_order": "none"}, "notes_on_the_results": {"notes": ["Spin–orbit coupling doesn't change the gap in r²SCAN on this structure, and so is taken not to change HSE06's."], "on_the_method": {"known_error": "In our tests on 35 oxides of early transition metals to which it gave over 4 eV, HSE06's gap was always wider than the measured one, mostly an edge of absorption, by 1.0 eV on average."}}, "run_times": {"this_property": ["HSE06 single point with band energies (27 atoms, 3×3×3 k-mesh, bands at 5 k-points): 52 s on 16 vCPUs (AMD EPYC).", "r²SCAN+SOC single point with band energies (27 atoms, 3×3×3 k-mesh, with a search for the band edges over many further k-points): 1.8 min on 16 vCPUs (AMD EPYC).", "Together these used 42 vCPU-minutes.", "Of these, the runs added for a study of the band edges with spin–orbit coupling (methods run: r²SCAN+SOC) used 28 vCPU-minutes.", "A calculation may also rest on runs that weren't added for it."]}}